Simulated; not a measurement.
{"title": "S dissolved in Ti, between its sites and at its vacancies", "series": ["Light impurities in Ti, at vacancies", "Light impurities in Ti, between the sites", "S in elemental metals, at vacancies", "S in elemental metals, between the sites"], "method": "Plane-wave PAW DFT in VASP 6.6.1, in a neutral periodic cell of the ideal crystal, of fixed size, with no spin–orbit coupling. The supercells have no spin, though PBEsol tested the guest's main structures for a moment. The learned potentials PET-OMat-S 1.0 and PET-MAD-S 1.6 proposed structures and shaped the optimiser's steps, and give none of the values. r²SCAN relaxed them with quicker settings: a coarse 2×2×2 k-mesh, a smearing of 0.2 eV, a cutoff of 400 eV, and softer PAW datasets, some with fewer semicore shells. Those also gave the guest's force constants, by central differences with the host held still. Its final energies are single points at 500 eV, with the recommended or harder datasets, on a 5×5×4 mesh in the coarse mesh's density (Harris's energy), extrapolated from a smearing of 0.1 eV to none. For those each structure was given any symmetry that it had within 0.1 Å, and stretched to those datasets' lattice, which was relaxed at 800 eV. r²SCAN+rVV10, PBEsol and RPBE gave single points at those structures on the coarse mesh, stretched to each one's own lattice (for r²SCAN+rVV10 only to first order, by the pressure), and take r²SCAN's correction for the mesh and its force constants. Each relaxed its own gases and elements.", "search": "Each potential relaxed the guest from starts all over the crystal and within 2.8 Å of each vacancy, and shook the lowest forms. r²SCAN screened the unlike low ones by single points, and relaxed the likeliest. A lower form can be missed, and the guest meets no other defect or guest. Twenty random cases were searched again, harder and from another seed but with the same potentials. They gave no lower interstitial, and one trap that was 0.04 eV lower. ", "definitions": "A solution energy is that of putting one guest atom in the crystal, in the lowest form found, and is positive where that costs energy. It's static unless it has the zero-point energies, of the guest and the gas alone. At a vacancy the guest may take the empty site or lie beside it, and the removed atom joins the host. A binding energy is that gained when an interstitial guest meets a vacancy that is already there. A solubility is the guests per host atom in equilibrium with 1 bar of each named gas, for an ideal gas and guests that don't meet. Above about −2 it only says how far the guest's activity must fall for the solution to be dilute, and any compound that the guest forms with the host would cap it. Values at a temperature count the guest's own harmonic vibrations and its equivalent places, but not the host's vibrations, expansion, melting or changes of phase, which can be worth a decade or two. A relaxation volume is the defect's swelling of the crystal at a fixed shape: the rise in the cell's pressure times its volume, over the bulk modulus for an even scaling of the perfect crystal. A free crystal's can differ much where the crystal is anisotropic or its atoms shift under pressure, and a small one even in sign. The strain energy is roughly what the even swelling would release, and hasn't been taken off.", "known_errors": "We found no sound measurement for this sort of guest and host, so these values are unchecked. In tests, a still finer mesh moved solution and binding energies by up to 0.07 eV (6%) in eight cases, harder datasets at 600 eV by up to 0.04 eV (1%) in six, and a self-consistent density moved five solution energies by up to 0.03 eV (1%). Seventeen metals' vacancies were within 3% of a second program's. The fine mesh's own correction can be 0.6 eV (20 to 60%), so the other methods, which borrow it, aren't wholly independent. The cell's size wasn't tested. Relaxation volumes come from the coarse mesh, and were up to 12% off for five interstitials, and probably about 20% for copper's vacancy, though one doubtful test gave 50%.", "host": {"name": "Ti", "structure": "hexagonal close-packed", "space_group": "P6_3/mmc (194)", "r²SCAN lattice constants, Å": [2.939, 2.939, 4.644], "r²SCAN bulk modulus, under a uniform stretch with no relaxation, GPa": 117, "supercell": "96 sites, about 12 Å or more from their images"}, "forms": {"as an interstitial": {"solution energy, eV": {"from S₂ gas": {"static": {"r²SCAN": -2.67, "r²SCAN+rVV10": -2.83, "PBEsol": -2.75, "RPBE": -2.1}, "with zero-point energies": {"r²SCAN": -2.62, "r²SCAN+rVV10": -2.78, "PBEsol": -2.7, "RPBE": -2.05}}, "from H₂S, leaving H₂": {"static": {"r²SCAN": -1.85, "r²SCAN+rVV10": -2.02, "PBEsol": -1.78, "RPBE": -1.33}, "with zero-point energies": {"r²SCAN": -1.92, "r²SCAN+rVV10": -2.08, "PBEsol": -1.84, "RPBE": -1.39}}}, "agreement": "r²SCAN, r²SCAN+rVV10, PBEsol and RPBE put the static solution energy from S₂ gas from -2.83 to -2.10 eV, a spread of 27% of r²SCAN's value.", "log₁₀ of the solubility in this form": {"under S₂": {"100 °C": {"r²SCAN": 30.4, "r²SCAN+rVV10": 32.6, "PBEsol": 31.4, "RPBE": 22.7}, "400 °C": {"r²SCAN": 14.5, "r²SCAN+rVV10": 15.7, "PBEsol": 15.1, "RPBE": 10.2}, "800 °C": {"r²SCAN": 7.2, "r²SCAN+rVV10": 8.0, "PBEsol": 7.6, "RPBE": 4.5}}, "under H₂S and H₂": {"100 °C": {"r²SCAN": 22.5, "r²SCAN+rVV10": 24.7, "PBEsol": 21.5, "RPBE": 15.3}, "400 °C": {"r²SCAN": 11.2, "r²SCAN+rVV10": 12.4, "PBEsol": 10.6, "RPBE": 7.2}, "800 °C": {"r²SCAN": 6.1, "r²SCAN+rVV10": 6.8, "PBEsol": 5.7, "RPBE": 3.6}}}, "r²SCAN's lowest form": {"form": "The guest lies 2.05 Å from the nearest site, which is one of Ti.", "guest's nearest atoms' distances, Å": {"Ti": [2.29, 2.29, 2.29, 2.29, 2.29, 2.29]}, "guest's Bader charge, e": -1.84, "guest's Bader volume, Å³": 18.7, "quanta of the guest's vibrations, meV": [47, 47, 52], "relaxation volume, Å³": 19.6, "strain energy of the fixed cell, eV": 0.08, "atoms around the guest (x y z from it, Å)": "Ti 0.00 1.83 -1.37; Ti -1.59 -0.92 -1.37; Ti 1.59 -0.92 -1.37; Ti -1.59 0.92 1.37; Ti 1.59 0.92 1.37; Ti 0.00 -1.83 1.37; Ti -2.95 1.70 -1.17; Ti 2.95 1.70 -1.17"}}, "at a vacancy": {"lone vacancy's formation energy, eV": {"r²SCAN": 2.33, "r²SCAN+rVV10": 2.42, "PBEsol": 2.19, "RPBE": 2.05}, "solution energy, with the making of the vacancy, eV": {"from S₂ gas": {"static": {"r²SCAN": -1.81, "r²SCAN+rVV10": -2.01, "PBEsol": -2.23, "RPBE": -1.28}, "with zero-point energies": {"r²SCAN": -1.79, "r²SCAN+rVV10": -1.99, "PBEsol": -2.21, "RPBE": -1.25}}, "from H₂S, leaving H₂": {"static": {"r²SCAN": -0.99, "r²SCAN+rVV10": -1.2, "PBEsol": -1.26, "RPBE": -0.5}, "with zero-point energies": {"r²SCAN": -1.08, "r²SCAN+rVV10": -1.29, "PBEsol": -1.36, "RPBE": -0.59}}}, "binding energy, eV": {"static": {"r²SCAN": 1.46, "r²SCAN+rVV10": 1.6, "PBEsol": 1.68, "RPBE": 1.22}, "with zero-point energies": {"r²SCAN": 1.49, "r²SCAN+rVV10": 1.63, "PBEsol": 1.71, "RPBE": 1.25}}, "agreement": "r²SCAN, r²SCAN+rVV10, PBEsol and RPBE put the static binding energy from 1.22 to 1.68 eV, a spread of 32% of r²SCAN's value.", "log₁₀ of the vacancies per host atom that would trap half of the guests": {"100 °C": {"r²SCAN": -21.0, "r²SCAN+rVV10": -22.8, "PBEsol": -23.9, "RPBE": -17.8}, "400 °C": {"r²SCAN": -12.2, "r²SCAN+rVV10": -13.2, "PBEsol": -13.7, "RPBE": -10.3}, "800 °C": {"r²SCAN": -8.1, "r²SCAN+rVV10": -8.7, "PBEsol": -9.1, "RPBE": -6.9}}, "log₁₀ of the solubility in this form, with vacancies in equilibrium": {"under S₂": {"100 °C": {"r²SCAN": 19.9, "r²SCAN+rVV10": 22.7, "PBEsol": 25.7, "RPBE": 12.7}, "400 °C": {"r²SCAN": 9.2, "r²SCAN+rVV10": 10.8, "PBEsol": 12.4, "RPBE": 5.2}, "800 °C": {"r²SCAN": 4.3, "r²SCAN+rVV10": 5.3, "PBEsol": 6.3, "RPBE": 1.8}}, "under H₂S and H₂": {"100 °C": {"r²SCAN": 12.0, "r²SCAN+rVV10": 14.9, "PBEsol": 15.7, "RPBE": 5.4}, "400 °C": {"r²SCAN": 5.9, "r²SCAN+rVV10": 7.5, "PBEsol": 7.9, "RPBE": 2.2}, "800 °C": {"r²SCAN": 3.2, "r²SCAN+rVV10": 4.2, "PBEsol": 4.5, "RPBE": 0.9}}}, "in r²SCAN": {"form": "The guest is on a site of Ti, 0.4 Å from its centre.", "guest's nearest atoms' distances, Å": {"Ti": [2.59, 2.59, 2.61, 2.61, 2.68, 2.68, 2.81, 2.81, 2.81, 2.81]}, "guest's Bader charge, e": -1.71, "guest's Bader volume, Å³": 20.7, "quanta of the guest's vibrations, meV": [26, 29, 32], "relaxation volume, Å³": -5.5, "strain energy of the fixed cell, eV": 0.01, "atoms around the guest (x y z from it, Å)": "Ti 1.40 -2.18 0.00; Ti -1.40 -2.18 0.00; Ti 0.00 1.87 1.82; Ti 0.00 1.87 -1.82; Ti 2.63 0.54 0.00; Ti -2.63 0.54 0.00; Ti 1.44 -0.54 2.35; Ti -1.44 -0.54 2.35; Ti 1.44 -0.54 -2.35; Ti -1.44 -0.54 -2.35"}}}, "run_times": ["a perfect crystal, relaxed in r²SCAN in VASP, 3 runs (2 atoms): 49 to 251 s each on 32 vCPUs (AMD EPYC, Intel Xeon).", "a perfect crystal, relaxed in PBEsol in VASP, 2 runs (2 atoms): 106 to 151 s each on 32 vCPUs (AMD EPYC).", "a perfect crystal, relaxed in RPBE in VASP, 2 runs (2 atoms): 98 to 138 s each on 32 vCPUs (AMD EPYC, Intel Xeon).", "a perfect crystal, relaxed in r²SCAN+rVV10 in VASP, 2 runs (2 atoms): 206 to 262 s each on 32 vCPUs (AMD EPYC).", "a reference gas, relaxed in r²SCAN in VASP, with its vibrations, 3 runs (2 to 3 atoms): 197 to 384 s each on 16 vCPUs (AMD EPYC).", "a reference gas, relaxed in PBEsol in VASP, with its vibrations, 3 runs (2 to 3 atoms): 159 to 232 s each on 16 vCPUs (AMD EPYC).", "a reference gas, relaxed in RPBE in VASP, with its vibrations, 3 runs (2 to 3 atoms): 90 to 222 s each on 16 vCPUs (AMD EPYC, Intel Xeon).", "a reference gas, relaxed in r²SCAN+rVV10 in VASP, with its vibrations, 3 runs (2 to 3 atoms): 550 to 1,131 s each on 16 vCPUs (AMD EPYC, Intel Xeon).", "single points in r²SCAN and r²SCAN+rVV10 in VASP, with Bader charges by critic2, and r²SCAN's levels on the fine mesh, 6 runs (95 to 97 atoms): 3,553 to 8,568 s each on 32 vCPUs (AMD EPYC, Intel Xeon).", "a PBEsol single point in VASP, on the coarse mesh, 6 runs (95 to 97 atoms): 867 to 1,337 s each on 16 vCPUs (AMD EPYC).", "a RPBE single point in VASP, on the coarse mesh, 6 runs (95 to 97 atoms): 921 to 1,204 s each on 16 vCPUs (AMD EPYC, Intel Xeon).", "a search for forms and paths with the learned potential PET-OMat-S 1.0, which only proposes structures (97 atoms): 203 s on 8 vCPUs (Intel Xeon).", "a search for forms and paths with the learned potential PET-MAD-S 1.6, which only proposes structures (97 atoms): 749 s on 8 vCPUs (AMD EPYC).", "the choice of the next runs, with any further paths from the learned potential PET-OMat-S 1.0, 4 runs: 2 to 3 s each on 4 vCPUs (AMD EPYC).", "a r²SCAN single point in VASP, to screen a proposed structure, 13 runs (95 to 97 atoms): 742 to 1,844 s each on 16 vCPUs (AMD EPYC, Intel Xeon).", "a r²SCAN relaxation in VASP, with the guest's force constants, 3 runs (96 to 97 atoms): 2,903 to 4,140 s each on 32 vCPUs (AMD EPYC, Intel Xeon).", "a r²SCAN search for a saddle in VASP, with the guest's force constants and a descent to its ends, 2 runs (97 atoms): 5,105 to 15,227 s each on 32 vCPUs (AMD EPYC).", "PBEsol single points in VASP, with and without spin, 3 runs (96 to 97 atoms): 1,980 to 2,728 s each on 16 vCPUs (AMD EPYC).", "a search for single sites' forms with the learned potential PET-MAD-S 1.6, which only proposes structures (95 atoms): 170 s on 4 vCPUs (AMD EPYC).", "a search for single sites' forms with the learned potential PET-OMat-S 1.0, which only proposes structures (95 atoms): 131 s on 4 vCPUs (AMD EPYC).", "a r²SCAN relaxation in VASP (95 atoms): 1,692 s on 32 vCPUs (AMD EPYC).", "a search for the guest's forms at a vacancy with the learned potential PET-OMat-S 1.0, which only proposes structures (96 atoms): 92 s on 8 vCPUs (Intel Xeon).", "a search for the guest's forms at a vacancy with the learned potential PET-MAD-S 1.6, which only proposes structures (96 atoms): 303 s on 8 vCPUs (AMD EPYC)."]}